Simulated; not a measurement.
{"formula": "Sr2MgIn", "space_group": "Cmcm", "property": "orbital make-up of the electronic states", "method": {"name": "r²SCAN, with Löwdin's projections of the states", "program": "our DFT code", "known_error": "In our tests on 61 crystals, our DFT code and VASP agreed within 0.05 eV on a centre and 1 point on a share nine times in ten, but another choice of orbitals often changes a share by 10 to 60% of itself, and typically moves a centre by 0.1 eV, or by 0.3 for an early metal's d and 0.7 for a metal's p."}, "notes": ["Our DFT code projects the states on free atoms' orbitals, made orthogonal by Löwdin's method, and our own script averages over energy, so counts and shares are approximate."], "caution": "Some of these results are doubtful; see the notes after them.", "structure": {"cell": {"a": 10.342, "b": 8.603, "c": 6.258}, "sites": [["Sr", "8g", 0.1788, 0.3553, 0.25], ["Mg", "4a", 0, 0, 0], ["In", "4c", 0, 0.7066, 0.25]], "relaxed_in": "r²SCAN", "starting_structure": "a guess, made by putting other elements into another crystal's structure, and relaxing or resizing it with learned potentials"}, "values": {"filled_shells": null, "shares_at_the_fermi_level_percent": null}, "ground_state": {"method": "r²SCAN", "program": "our DFT code", "energy_above_hull_meV_per_atom": 0, "magnetic_order": "ferromagnetic", "kind_of_order_is_decided_in_this_method": false}, "notes_on_the_results": {"notes": ["A run for this analysis departs from the ground state's: a moment differs by 0.57 μB. So one of the two isn't converged, or they are in different states. For that reason its figures, which follow, don't count as the crystal's values. Filled states per atom, of the shells that this analysis covers, with their centre, and in brackets their mean energies around the 10% and the 90% mark: In 5s, 1.7 electrons at −5.34 eV (−6.14 to −2.54); In 5p, 3.6 electrons at −1.36 eV (−2.99 to −0.47). Energies are from the Fermi level, and states are counted down to −17 eV. A shell may have gaps between its marks, and a little weight in a distant band can pull either one far out.", "A run for this analysis departs from the ground state's: a moment differs by 0.57 μB. So one of the two isn't converged, or they are in different states. For that reason its figures, which follow, don't count as the crystal's values. States at the Fermi level, per eV and per atom of each element: Sr 4d 0.599, In 5s 0.013 and In 5p 0.310. So the states there are 60% Sr 4d, 1% In 5s, 16% In 5p and 23% in other orbitals. The d shell of Sr is wide enough to take in part of its neighbours' states, so its share can be too high. All the states, of both spins, per eV and atom: 0.497 at the Fermi level. Below it they average 0.611 over 0.3 eV and 0.656 over 1.5 eV, and above it 0.680 and 0.698. Within 1.5 eV of the Fermi level, and averaged over about 0.1 eV, that density is highest (0.94) at +1.45 eV. It is lowest (0.35) at −0.35 eV.", "The remaining notes are on the crystal's structure and ground state.", "Learned potentials relaxed some other structures of this formula and put them higher, and DFT didn't calculate them, so one may still be lower.", "DFT often gives a metal weak moments that the real one lacks, so this one's may not be real."]}, "run_times": {"this_property": ["Our DFT code, r²SCAN single point with density of states, 8 runs (8 atoms, 1,100-point k-mesh for the density of states, spin-polarised): from 74 s (6×6×6 k-mesh) to 3.5 min (576 k-points) on 16 vCPUs (AMD EPYC), summing to 16 min.", "Of these, the runs added for the analysis of the shells (methods run: r²SCAN) used 2.1 vCPU-hours.", "Of these, the runs added for the analysis of the Fermi level (methods run: r²SCAN) used 2.2 vCPU-hours.", "A calculation may also rest on runs that weren't added for it."]}}